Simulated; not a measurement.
{"formula": "FrBi(CO3)2", "space_group": "C2/c", "property": "Bader charges", "method": {"name": "r²SCAN, with Bader's analysis of the density", "program": "our DFT code", "known_error": "In our tests on over 100 crystals, our DFT code's and VASP's mean charges of an element differed by 0.01 e in the median, and by about 0.3 e at most, in perchlorates, where our DFT code's match a calculation with all the electrons."}, "notes": ["Sites are numbered by element in the order of the structure's list, and are given only where an element's atoms differ by 0.05 e or more.", "A Bader charge is not an oxidation state: in a salt it's usually smaller, and in an alloy it also counts how the atoms share the space.", "Our own script averages the atoms' charges, and gives any maximum of the density on a bond between two like atoms of a non-metal or metalloid to those atoms.", "The values leave out spin–orbit coupling.", "The remaining notes are on the crystal's structure and ground state.", "Nearly all the compounds of Fr from which the hull is built are copies of like elements' compounds, so a missing competing phase is likelier than usual.", "With spin–orbit coupling a gap in r²SCAN is usually too narrow, so it needn't be nearer the real one than the gap without."], "structure": {"cell": {"a": 9.476, "b": 9.767, "c": 7.53, "beta": 111.44}, "sites": [["Fr", "4e", 0, 0.1008, 0.25], ["Bi", "4e", 0, 0.5834, 0.25], ["C", "8f", 0.2106, 0.3849, 0.2466], ["O", "8f", 0.0736, 0.3953, 0.1108], ["O", "8f", 0.197, 0.2056, 0.7523], ["O", "8f", 0.2362, 0.4778, 0.3783]], "relaxed_in": "r²SCAN", "starting_structure": "a guess, made by putting other elements into another crystal's structure, with its cell estimated from like compounds, by learned potentials and a fit to DFT's volumes"}, "values": {"mean_charges_e": {"Fr": 0.92, "Bi": 2.11, "C": 2.32, "O": -1.28}, "charges_of_unlike_sites_e": {"O1": -1.25, "O2": -1.31, "O3": -1.27}, "mean_basin_volumes_Å3": {"Fr": 38.6, "Bi": 19.0, "C": 3.3, "O": 16.2}}, "ground_state": {"method": "r²SCAN", "program": "our DFT code", "energy_above_hull_meV_per_atom": 0, "magnetic_order": "none"}, "notes_on_the_results": {"notes": ["The remaining notes are on the crystal's structure and ground state.", "Without spin–orbit coupling, a wide gap in r²SCAN of an oxide of Bi is typically within about 10% of the measured edge of absorption."]}, "run_times": {"this_property": ["Our DFT code, r²SCAN single point with Bader charges (20 atoms, 147 k-points): 17 s on 16 vCPUs (Intel Xeon)."]}}